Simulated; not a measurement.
{"formula": "Ti6BP2", "space_group": "P-62m", "property": "plasma frequency and Fermi velocity", "method": {"name": "r²SCAN", "program": "The DFT code and BoltzTraP2 26.3.1", "known_error": "In our tests on 28 metals, its plasma frequencies missed the measured ones by 13% in the median and were mostly too high, most of all in the magnets Fe and FeSn, at 1.7 and 2.6 times the measured."}, "notes": ["BoltzTraP2 interpolated the bands from 140 irreducible k-points. The sums over the Fermi surface are at 300 K, without spin–orbit coupling. The plasma frequency is Drude's, unscreened. All electrons are taken to have one mean free path λ, which isn't calculated. Correlations that make electrons heavier are left out."], "values": {"plasma_frequency_eV": 2.26, "rms_fermi_velocity_1e5_m_per_s": 3.17, "resistivity_times_mean_free_path_1e-16_ohm_m2": 31.4, "lowest_plasma_frequency_eV": 1.38, "highest_plasma_frequency_eV": 3.4, "resistivity_times_mean_free_path_along_best_axis_1e-16_ohm_m2": 14.4, "resistivity_times_mean_free_path_along_worst_axis_1e-16_ohm_m2": 77.1}, "structure": {"cell": {"a": 6.564, "c": 3.369}, "sites": [["Ti", "3f", 0.405, 0, 0], ["Ti", "3g", 0.7592, 0, 0.5], ["B", "1a", 0, 0, 0], ["P", "2d", "1/3", "2/3", 0.5]], "relaxed_in": "r²SCAN", "starting_structure": "a guess, made by putting other elements into another crystal's structure, and relaxing or resizing it with learned potentials"}, "ground_state": {"method": "r²SCAN", "program": "dft", "energy_above_hull_meV_per_atom": 0, "magnetic_order": "none"}, "notes_on_the_results": {"notes": ["The plasma frequency is 1.38 eV in the ab plane and 3.40 along c, with a root mean square of 2.26. On their own k-mesh, these sums have 0.27 states per eV and atom at the Fermi level.", "The resistivity times λ is 77.1 × 10⁻¹⁶ Ω m² in the ab plane and 14.4 along c, with a harmonic mean of 31.4."]}, "run_times": {"this_property": ["r²SCAN single point with band energies, 2 runs (9 atoms, 432 k-points): 19 s (bands at 64 k-points) and 22 s (bands at 140 k-points) on 4 vCPUs (AMD EPYC).", "r²SCAN single point with band energies (9 atoms, 432 k-points, bands at 320 k-points): 14 s on 16 vCPUs (AMD EPYC).", "BoltzTraP2, band interpolation and Boltzmann transport, 2 runs (9 atoms, 7 bands): 4 s (64 irreducible k-points) and 4 s (140 irreducible k-points) on 4 vCPUs (AMD EPYC).", "Together these used 7.0 vCPU-minutes."]}}